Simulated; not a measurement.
{"formula": "Na4SiS4", "space_group": "P-42_1c", "property": "band gap", "method": {"name": "HSE06, without phonons or spin–orbit coupling, but for the values that name the coupling", "program": "dft", "known_error": "In our tests on 150 semiconductors to which it gave 1 to 4 eV, HSE06 missed the measured gap by 0.3 eV on average, and was up to about 1 eV too narrow in ionic ones."}, "caution": "The crystal's structure or ground state is in some doubt; see the notes after the results.", "structure": {"cell": {"a": 7.64, "c": 6.801}, "sites": [["Na", "8e", 0.0911, 0.2998, 0.4703], ["Si", "2a", 0, 0, 0], ["S", "8e", 0.0839, 0.7829, 0.8237]], "relaxed_in": "r²SCAN", "starting_structure": "a guess, made by putting other elements into another crystal's structure, and relaxing or resizing it with learned potentials"}, "values": {"band_gap_eV": 3.92, "gap_type": "direct", "valence_top_at": "Γ", "conduction_bottom_at": "Γ", "least_direct_gap_eV": 3.92, "band_gap_with_spin_orbit_eV": 3.91}, "ground_state": {"method": "r²SCAN", "program": "dft", "energy_above_hull_meV_per_atom": 9, "band_gap_eV": 3.45, "magnetic_order": "none"}, "notes_on_the_results": {"notes": ["The gap with spin–orbit coupling is HSE06's, less the 0.01 eV that the coupling takes from the gap in r²SCAN on this structure.", "The remaining notes are on the crystal's structure and ground state.", "The crystal lies 9 meV per atom above another structure of this formula, one built by analogy with a form of Na₄SiSe₄, in space group Pnma."]}, "run_times": {"this_property": ["HSE06 single point with band energies (18 atoms, 3×3×3 k-mesh, bands at 4 k-points): 22 s on 16 vCPUs (Intel Xeon).", "r²SCAN+SOC single point with band energies (18 atoms, 36 k-points, with a search for the band edges over many further k-points): 58 s on 16 vCPUs (Intel Xeon).", "Together these used 21 vCPU-minutes.", "Of these, the runs added for a study of the band edges with spin–orbit coupling (methods run: r²SCAN+SOC) used 15 vCPU-minutes.", "A calculation may also rest on runs that weren't added for it."]}}